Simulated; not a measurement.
{"series": "added HX (1.5 per nm², or 2/3 for each (1×1) cell of the unreconstructed face), on hydroxylated monoclinic HfO₂(-111), with 2.3 terminal OH and 2.3 bridging OH per nm²", "what_changes": "the halogen X", "about": "These values are gathered from the members' own records, and the series may have further members that aren't given here. A pair of members is compared in the methods that have both. The methods disagree on it if two put it in opposite orders, each by more than any stated margin, and it's otherwise too close to tell if one is within that margin. Signs are counted likewise. A percentage is null where the mean size is within the margin. Agreement between methods doesn't show that they're right.", "quantities": [{"quantity": "the mean energy of HX(g) → HX(surface, split or whole), in eV", "methods_and_checks": ["r²SCAN+rVV10, on the lowest structures that a search on learned potentials and DFT's relaxations found. A mean or a change counts from the starting surface. RPBE, rev-vdW-DF2 and HSE06 are single points on the r²SCAN+rVV10 structures and lattice, and of those only rev-vdW-DF2 has dispersion. The cell keeps the untreated lattice, so a modified layer can be strained. Energies have no zero-point, thermal or spin–orbit terms, and none is a barrier. These values haven't been checked against measurements."], "members": [{"member": "F", "note": "The added atoms lie on the surface, and break none of its back bonds. Still whole: 0 of the 2 HF. Formed, and still on the surface: 2 H₂O (2 bonded to an atom of the surface).", "r²SCAN+rVV10": -1.92, "RPBE": -1.3, "rev-vdW-DF2": -1.71, "HSE06": -1.67}, {"member": "Cl", "note": "The added atoms lie on the surface, and break none of its back bonds. Still whole: 0 of the 2 HCl. Formed, and still on the surface: 2 H₂O (2 bonded to an atom of the surface).", "r²SCAN+rVV10": -1.9, "RPBE": -1.2, "rev-vdW-DF2": -1.68, "HSE06": -1.63}], "agreement": {"margin": 0.03, "all methods": {"on_each_member's_sign": {"agree": 2, "disagree": 0}, "on_each_pair's_order": {"agree": 0, "disagree": 0, "too_close_to_tell": 1}}, "RPBE against r²SCAN+rVV10": {"on_each_member's_sign": {"agree": 2, "disagree": 0}, "on_each_pair's_order": {"agree": 0, "disagree": 0, "too_close_to_tell": 1}, "mean_difference": 0.66, "mean_absolute_difference_as_percent_of_the_mean_size": 34.6, "mean_absolute_difference_in_changes_between_members_as_percent_of_their_mean_size": null}, "rev-vdW-DF2 against r²SCAN+rVV10": {"on_each_member's_sign": {"agree": 2, "disagree": 0}, "on_each_pair's_order": {"agree": 0, "disagree": 0, "too_close_to_tell": 1}, "mean_difference": 0.215, "mean_absolute_difference_as_percent_of_the_mean_size": 11.3, "mean_absolute_difference_in_changes_between_members_as_percent_of_their_mean_size": null}, "HSE06 against r²SCAN+rVV10": {"on_each_member's_sign": {"agree": 2, "disagree": 0}, "on_each_pair's_order": {"agree": 0, "disagree": 0, "too_close_to_tell": 1}, "mean_difference": 0.26, "mean_absolute_difference_as_percent_of_the_mean_size": 13.6, "mean_absolute_difference_in_changes_between_members_as_percent_of_their_mean_size": null}}}, {"quantity": "the rise of the vacuum level over the slab's inside, in eV", "methods_and_checks": ["r²SCAN+rVV10, on the lowest structures that a search on learned potentials and DFT's relaxations found. A mean or a change counts from the starting surface. RPBE, rev-vdW-DF2 and HSE06 are single points on the r²SCAN+rVV10 structures and lattice, and of those only rev-vdW-DF2 has dispersion. The cell keeps the untreated lattice, so a modified layer can be strained. Energies have no zero-point, thermal or spin–orbit terms, and none is a barrier. These values haven't been checked against measurements."], "members": [{"member": "F", "r²SCAN+rVV10": -0.28, "RPBE": -0.27, "rev-vdW-DF2": -0.29, "HSE06": -0.26}, {"member": "Cl", "r²SCAN+rVV10": 0.34, "RPBE": 0.35, "rev-vdW-DF2": 0.31, "HSE06": 0.35}], "agreement": {"margin": 0.03, "all methods": {"on_each_member's_sign": {"agree": 2, "disagree": 0}, "on_each_pair's_order": {"agree": 1, "disagree": 0}}, "RPBE against r²SCAN+rVV10": {"on_each_member's_sign": {"agree": 2, "disagree": 0}, "on_each_pair's_order": {"agree": 1, "disagree": 0}, "mean_difference": 0.01, "mean_absolute_difference_as_percent_of_the_mean_size": 3.2, "mean_absolute_difference_in_changes_between_members_as_percent_of_their_mean_size": 0.0}, "rev-vdW-DF2 against r²SCAN+rVV10": {"on_each_member's_sign": {"agree": 2, "disagree": 0}, "on_each_pair's_order": {"agree": 1, "disagree": 0}, "mean_difference": -0.02, "mean_absolute_difference_as_percent_of_the_mean_size": 6.5, "mean_absolute_difference_in_changes_between_members_as_percent_of_their_mean_size": 3.2}, "HSE06 against r²SCAN+rVV10": {"on_each_member's_sign": {"agree": 2, "disagree": 0}, "on_each_pair's_order": {"agree": 1, "disagree": 0}, "mean_difference": 0.015, "mean_absolute_difference_as_percent_of_the_mean_size": 4.8, "mean_absolute_difference_in_changes_between_members_as_percent_of_their_mean_size": 1.6}}}, {"quantity": "the energy to take off H₂O(g), in eV", "methods_and_checks": ["r²SCAN+rVV10. Each value is one local removal from the lowest structure that a search found, with ligands from within 5 Å. What stays behind was only relaxed, so a value is an upper bound, and can jump by several eV between members with the atom that was within reach and how well its hole heals. All the methods share those structures, so their agreement doesn't make such a jump a trend in etching. None has been checked against a measurement. RPBE, rev-vdW-DF2 and HSE06 are single points on the r²SCAN+rVV10 structures and lattice, and of those only rev-vdW-DF2 has dispersion. The cell keeps the untreated lattice, so a modified layer can be strained. Energies have no zero-point, thermal or spin–orbit terms, and none is a barrier."], "members": [{"member": "F", "note": "Bonds cut: 1 Hf–O. It had 2 of its 2 ligands already.", "r²SCAN+rVV10": 1.33, "RPBE": 0.55, "rev-vdW-DF2": 1.14, "HSE06": 0.98}, {"member": "Cl", "note": "Bonds cut: 1 Hf–O. It had 2 of its 2 ligands already.", "r²SCAN+rVV10": 1.4, "RPBE": 0.73, "rev-vdW-DF2": 1.23, "HSE06": 1.11}], "agreement": {"margin": 0.03, "all methods": {"on_each_member's_sign": {"agree": 2, "disagree": 0}, "on_each_pair's_order": {"agree": 1, "disagree": 0}}, "RPBE against r²SCAN+rVV10": {"on_each_member's_sign": {"agree": 2, "disagree": 0}, "on_each_pair's_order": {"agree": 1, "disagree": 0}, "mean_difference": -0.725, "mean_absolute_difference_as_percent_of_the_mean_size": 53.1, "mean_absolute_difference_in_changes_between_members_as_percent_of_their_mean_size": 157.1}, "rev-vdW-DF2 against r²SCAN+rVV10": {"on_each_member's_sign": {"agree": 2, "disagree": 0}, "on_each_pair's_order": {"agree": 1, "disagree": 0}, "mean_difference": -0.18, "mean_absolute_difference_as_percent_of_the_mean_size": 13.2, "mean_absolute_difference_in_changes_between_members_as_percent_of_their_mean_size": 28.6}, "HSE06 against r²SCAN+rVV10": {"on_each_member's_sign": {"agree": 2, "disagree": 0}, "on_each_pair's_order": {"agree": 1, "disagree": 0}, "mean_difference": -0.32, "mean_absolute_difference_as_percent_of_the_mean_size": 23.4, "mean_absolute_difference_in_changes_between_members_as_percent_of_their_mean_size": 85.7}}}]}